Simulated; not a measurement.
{"reaction": "SiH3N(CH3)2 + F → SiH2N(CH3)2 + HF", "what": "Abstraction in the gas: F takes H from Si.", "about": "One reaction of two uncharged molecules in the gas. The first is a precursor for atomic layer or chemical vapour deposition, a fragment of one or the product of its earlier exchanges, and the other a co-reactant, etchant, by-product or radical that it may meet. Such reactions run where doses overlap, and are only analogues of those on a surface. The reaction was listed by rule, so the same pair may react faster in another way, and its molecules may never have been made. Each is taken as a monomer, though some, such as BH3 and many of Al's, dimerise. Formulas show which atoms are joined, and no multiple bonds.", "method": {"program": "PySCF 2.15.1, in Gaussian basis sets with density fitting. Elements beyond Kr have scalar-relativistic core potentials, and lighter ones no relativity.", "search": "The learned potential OrbMol-v2 searched each molecule's shapes, conformers and spins. It sought the path from random guesses with the bonds half made, and by drawing the free molecules together, and followed each saddle down on both sides. Isomers of one complex are taken to interconvert freely.", "structures": "The lowest few forms of each molecule and the lowest path's saddles were relaxed in ωB97X-D3(BJ), in def2-TZVP with def2-SVP on C and H. So were that path's intermediates, and the reactants' complex and the deepest one where the potential binds them by over 34 kJ/mol, in one whole spin. That functional also gave the harmonic vibrations (by finite differences), the dipoles, the Mayer bond orders and the Hirshfeld charges, whose free atoms are spherical, spin-restricted Hartree–Fock ones.", "energies": "Single points on those structures in def2-TZVPD, with no counterpoise correction. ωB97M-V is the main method, and each molecule has the spin that is lowest in it. Open shells are unrestricted, and so is a singlet saddle, pair's complex or molecule with a partly filled d shell, where ωB97X-D3(BJ) finds that lower. Those states were tested for stability only in that functional, from which the others start. The d⁰ molecules of Cr, Ru and Os were tested too, unless a doubt says otherwise, but are taken as open shells only where all four functionals prefer that by 8 kJ/mol or more, since exact exchange favours it. Other singlet molecules are restricted and untested. r²SCAN has no exact exchange, and usually puts barriers too low. Spin–orbit coupling is left out, but for the levels of free O, OH and halogen atoms, which are from separate first-order PBE0 runs in our DFT code.", "CCSD(T)": "On restricted Hartree–Fock orbitals with a frozen core, in def2-TZVPP, plus MP2's change on going to def2-QZVPP. It isn't extrapolated to a complete basis. Transition metals' outer s and p shells, and the d shells of Ga to Br and In to I, are correlated in these valence bases with no counterpoise correction, which overbinds their saddles and complexes (by up to 26 kJ/mol, or 39%, in a few tests in MP2).", "thermal_terms": "Ideal gases at 1 bar, of rigid rotors with unscaled harmonic vibrations, each in one conformer. The entropy of modes under about 100 cm⁻¹ is damped by Grimme's formula. All the methods share these terms."}, "known_errors": ["Against measurements on small molecules, ωB97M-V missed three of our five marks. Its reaction enthalpies are off by 7 kJ/mol on average (8%) in 27 cases with no transition metal, which passed, and by 20 (24%) in 14 with one, which missed. Its 16 rates of abstraction are off threefold on average, which passed. Its 12 other rates are off twentyfold, and their changes between like cases by 106%, which missed. The worst are its only two of transition metals: Ti(NMe2)4 with NH3 is ten million times too slow, for no known reason, and Fe(CO)4 with H2, which changes spin, 20,000 times too fast. Its 20 activation energies are off by 7 kJ/mol (42%), which missed. In that order CCSD(T), which lacks that Ti case, is off by 6%, 16%, elevenfold, eightfold and 21%. Four more cases have no calculated rate. Nearly all the rates are of silanes and germanes, and none is of Mo, W, Ru, Rh or Ir, nor of an exchange between centres, a silylation, an addition to an oxo or a transfer of O.", "In 47 random cases with a rate, most of them small, a separate search from other random starts gave one over ten times higher in 1 (2%), by 300,000 times, and over ten times lower in 2.", "DFT refines only the potential's lowest saddle for a stage, unless that fails. "], "molecules": {"SiH3N(CH3)2": {"spin": "singlet", "reacting_bonds": ["Si–H 1.49 Å, order 0.95"], "charges_e": ["Si +0.34"], "dipole_D": 1.06, "symmetry_number": 1}, "F": {"spin": "doublet", "dipole_D": 0.0, "symmetry_number": 1}, "SiH2N(CH3)2": {"spin": "doublet", "dipole_D": 1.64, "symmetry_number": 1}, "HF": {"spin": "singlet", "reacting_bonds": ["F–H 0.93 Å, order 0.97"], "charges_e": ["F -0.22"], "dipole_D": 1.9, "symmetry_number": 1}}, "reaction_enthalpy_at_298_K_kJ_mol": {"ωB97M-V": -185.8, "PW6B95-D3(BJ)": -194.3, "PBE0-D3(BJ)": -196.7, "r²SCAN-D4": -202.6, "CCSD(T)": -192.9, "range": "16.8 kJ/mol, 9% of their mean size", "signs": "agree"}, "of_which_zero_point_kJ_mol": -0.6, "reaction_entropy_at_298_K_J_mol_K": 15.4, "ωB97M-V_reaction_free_energy_at_1_bar_kJ_mol": {"100 °C": -191.6, "200 °C": -193.4, "300 °C": -195.2, "400 °C": -196.9}, "paths": [{"whole_spin": "doublet", "tries": 276, "path": "The lowest found, which DFT didn't confirm whole, so it has no rate. A lower one may exist.", "stages": [{"no_saddle_in_DFT": "The potential has one between the reactants' complex and the products' complex. DFT converged no saddle from it.", "electronic_energy_of_the_potentials_saddle_over_the_free_reactants_kJ_mol": {"ωB97M-V": -2.5, "PW6B95-D3(BJ)": -13.8, "PBE0-D3(BJ)": -10.4, "r²SCAN-D4": -0.3, "range": "13.5 kJ/mol, of values near zero", "signs": "too near zero to tell"}}], "lowest_complexes_found": [{"what": "the products' complex", "enthalpy_over_the_free_reactants_at_298_K_kJ_mol": {"ωB97M-V": -216.4, "PW6B95-D3(BJ)": -220.4, "PBE0-D3(BJ)": -229.8, "r²SCAN-D4": -237.7, "range": "21.3 kJ/mol, 9% of their mean size", "signs": "agree"}, "entropy_at_298_K_J_mol_K": -112.7, "parting": ["Si–H 2.69 Å, order 0.00"], "forming": ["F–H 0.96 Å, order 0.89"], "charge_on_the_first_reactants_atoms_e": 0.28, "spin_on_them": 1.0}]}], "run_times": ["search over shapes, conformers and spins, with the learned potential OrbMol-v2, 3 runs (2 to 13 atoms): 12 to 23 s each on 4 vCPUs (AMD EPYC).", "ωB97X-D3(BJ) relaxations and vibrations, and single points in four functionals, in PySCF, 4 runs (1 to 13 atoms): 7 to 444 s each on 4 vCPUs (AMD EPYC, Intel Xeon).", "search for a reaction's path, with the learned potential OrbMol-v2, 2 runs (14 atoms): 416 to 444 s each on 16 vCPUs (AMD EPYC, Intel Xeon).", "ωB97X-D3(BJ) saddle search and vibrations, and single points in four functionals, in PySCF (14 atoms): 2,383 s on 8 vCPUs (AMD EPYC).", "ωB97X-D3(BJ) relaxation of a complex, its vibrations, and single points in four functionals, in PySCF (14 atoms): 599 s on 8 vCPUs (AMD EPYC).", "CCSD(T) in a triple-zeta basis, and MP2 in that and a quadruple-zeta one, in PySCF, 2 runs (12 to 13 atoms): 349 to 1,318 s each on 8 vCPUs (AMD EPYC, Intel Xeon).", "CCSD(T) in a triple-zeta basis, and MP2 in that and a quadruple-zeta one, in PySCF, 2 runs (1 to 2 atoms): 4 to 5 s each on 4 vCPUs (AMD EPYC, Intel Xeon)."]}